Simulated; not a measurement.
{"formula": "Y2B5", "space_group": "P2_1/c", "property": "plasma frequency and Fermi velocity", "method": {"name": "r²SCAN", "program": "The DFT code and BoltzTraP2 26.3.1", "known_error": "In our tests on 28 metals, its plasma frequencies missed the measured ones by 13% in the median and were mostly too high, most of all in the magnets Fe and FeSn, at 1.7 and 2.6 times the measured."}, "notes": ["BoltzTraP2 interpolated the bands from 1262 irreducible k-points. The sums over the Fermi surface are at 300 K, without spin–orbit coupling. The plasma frequency is Drude's, unscreened. All electrons are taken to have one mean free path λ, which isn't calculated. Correlations that make electrons heavier are left out."], "values": {"plasma_frequency_eV": 2.17, "rms_fermi_velocity_1e5_m_per_s": 3.52, "resistivity_times_mean_free_path_1e-16_ohm_m2": 39.4, "lowest_plasma_frequency_eV": 1.98, "highest_plasma_frequency_eV": 2.27, "resistivity_times_mean_free_path_along_best_axis_1e-16_ohm_m2": 35.4, "resistivity_times_mean_free_path_along_worst_axis_1e-16_ohm_m2": 48.3}, "structure": {"cell": {"a": 7.09, "b": 7.105, "c": 7.13, "beta": 103.27}, "sites": [["Y", "4e", 0.2312, 0.1922, 0.1255], ["Y", "4e", 0.2415, 0.6853, 0.2532], ["B", "4e", 0.0742, 0.5103, 0.9248], ["B", "4e", 0.3141, 0.5018, 0.9592], ["B", "4e", 0.4964, 0.1733, 0.4605], ["B", "4e", 0.4965, 0.5383, 0.8262], ["B", "4e", 0.5015, 0.0898, 0.9105]], "relaxed_in": "r²SCAN", "starting_structure": "a guess, made by putting other elements into another crystal's structure, and relaxing or resizing it with learned potentials"}, "ground_state": {"method": "r²SCAN", "program": "dft", "energy_above_hull_meV_per_atom": 0, "magnetic_order": "none"}, "notes_on_the_results": {"notes": ["The plasma frequency is 2.27 eV along b, 2.25 at 7° from c and 1.98 at 7° from the normal to the bc plane, with a root mean square of 2.17. On their own k-mesh, these sums have 0.18 states per eV and atom at the Fermi level.", "The resistivity times λ is 35.4 × 10⁻¹⁶ Ω m² at 8° from c, 36.7 along b and 48.3 at 8° from the normal to the bc plane, with a harmonic mean of 39.4."]}, "run_times": {"this_property": ["r²SCAN single point with band energies, 7 runs (28 atoms, 144 k-points): from 15 s (bands at 73 k-points) to 76 s (bands at 1,262 k-points) on 16 vCPUs (AMD EPYC), summing to 4.2 min.", "BoltzTraP2, band interpolation and Boltzmann transport, 4 runs (28 atoms, 7 bands): from 3 s (73 irreducible k-points) to 9 s (1,262 irreducible k-points) on 4 vCPUs (AMD EPYC), summing to 20 s.", "Together these used 69 vCPU-minutes."]}}